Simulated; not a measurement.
{"series": "Adsorption of HNMe2 on fluorinated crystalline oxides, beyond DFT", "what_changes": "the oxide", "about": "These values are gathered from the members' own records, and the series may have further members that aren't given here. A pair of members is compared in the methods that have both. The methods disagree on it if two put it in opposite orders, each by more than any stated margin, and it's otherwise too close to tell if one is within that margin. Signs are counted likewise. A percentage is null where the mean size is within the margin. Agreement between methods doesn't show that they're right.", "quantities": [{"quantity": "adsorption energy, in eV", "methods_and_checks": ["Plane-wave PAW DFT, with one adsorbate in a periodic slab's cell. A learned potential proposed the poses, r²SCAN+rVV10 relaxed the best, and the other functionals took its lowest structure, which they relaxed again on metals and left as it was elsewhere, so another form may be lower in them. Each value is for the lowest structure found in which the adsorbate stays whole, counted from the clean slab and the free adsorbate, and is negative for binding. A member that reacted in every start, or in effect in its lowest structure, is missing. Reactions weren't searched for and no barrier was calculated, so a member with no remark on a lower product may be only metastable too. Members can also differ in their cell, as each one's coverage shows, and unlike surfaces in their slab's thickness and in how fully they're ended. The methods beyond DFT are single points on r²SCAN+rVV10's structures. The RPA takes the whole slab and PBEsol's orbitals, and rSE adds renormalised single excitations. A CCSD(T)-corrected value is RPA+rSE's on the slab, or failing that r²SCAN+rVV10's, plus CCSD(T)'s difference from it on a capped cluster."], "members": [{"member": "fluorinated α-Al₂O₃(0001), with 15.3 bridging F per nm²", "note": "0.7 per nm²; no bond to the surface; in r²SCAN+rVV10 its class is unchecked against measurements; in RPA+rSE its class is unchecked against measurements", "RPA+rSE": -0.22, "RPA": -0.16, "r²SCAN+rVV10": -0.27, "rev-vdW-DF2": -0.23, "RPBE-D3": -0.28, "HSE06-D3": -0.3, "ωB97M-V": -0.28}, {"member": "fluorinated monoclinic HfO₂(-111), with 18.3 F per nm²", "note": "0.8 per nm²; N bonded to the surface's Hf at 2.47 Å, with 1 Hf–F bond of the slab opened; counted from a metastable form of the clean slab; in r²SCAN+rVV10 its class is unchecked against measurements; in RPA+rSE its class is unchecked against measurements", "RPA+rSE": -1.46, "RPA": -1.37, "r²SCAN+rVV10": -1.43, "rev-vdW-DF2": -1.17, "RPBE-D3": -1.04, "HSE06-D3": -1.4, "ωB97M-V": -1.46}], "agreement": {"margin": 0.05, "all methods": {"on_each_member's_sign": {"agree": 2, "disagree": 0}, "on_each_pair's_order": {"agree": 1, "disagree": 0}}, "RPA against RPA+rSE": {"on_each_member's_sign": {"agree": 2, "disagree": 0}, "on_each_pair's_order": {"agree": 1, "disagree": 0}, "mean_difference": 0.075, "mean_absolute_difference_as_percent_of_the_mean_size": 8.9, "mean_absolute_difference_in_changes_between_members_as_percent_of_their_mean_size": 2.4}, "r²SCAN+rVV10 against RPA+rSE": {"on_each_member's_sign": {"agree": 2, "disagree": 0}, "on_each_pair's_order": {"agree": 1, "disagree": 0}, "mean_difference": -0.01, "mean_absolute_difference_as_percent_of_the_mean_size": 4.8, "mean_absolute_difference_in_changes_between_members_as_percent_of_their_mean_size": 6.5}, "rev-vdW-DF2 against RPA+rSE": {"on_each_member's_sign": {"agree": 2, "disagree": 0}, "on_each_pair's_order": {"agree": 1, "disagree": 0}, "mean_difference": 0.14, "mean_absolute_difference_as_percent_of_the_mean_size": 17.9, "mean_absolute_difference_in_changes_between_members_as_percent_of_their_mean_size": 24.2}, "RPBE-D3 against RPA+rSE": {"on_each_member's_sign": {"agree": 2, "disagree": 0}, "on_each_pair's_order": {"agree": 1, "disagree": 0}, "mean_difference": 0.18, "mean_absolute_difference_as_percent_of_the_mean_size": 28.6, "mean_absolute_difference_in_changes_between_members_as_percent_of_their_mean_size": 38.7}, "HSE06-D3 against RPA+rSE": {"on_each_member's_sign": {"agree": 2, "disagree": 0}, "on_each_pair's_order": {"agree": 1, "disagree": 0}, "mean_difference": -0.01, "mean_absolute_difference_as_percent_of_the_mean_size": 8.3, "mean_absolute_difference_in_changes_between_members_as_percent_of_their_mean_size": 11.3}, "ωB97M-V against RPA+rSE": {"on_each_member's_sign": {"agree": 2, "disagree": 0}, "on_each_pair's_order": {"agree": 1, "disagree": 0}, "mean_difference": -0.03, "mean_absolute_difference_as_percent_of_the_mean_size": 3.6, "mean_absolute_difference_in_changes_between_members_as_percent_of_their_mean_size": 4.8}}}]}